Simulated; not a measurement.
{"material": "P4₂/mnm TaO₂(100) on I4/mmm BaO₂(001)", "family": "metals on semiconductors and insulators", "design": {"substrate": "BaO2", "film": "TaO2", "fit": 1}, "method": "One abrupt interface between two stoichiometric slabs in vacuum, at 0 K, with the film strained to the substrate. Indices are on the axes of each space group's standard setting. Each crystal was relaxed beforehand in r²SCAN+rVV10 in VASP. The learned potential PET-MAD ranked its faces and endings, and with D3 chose the arrangement, and but for magnetic metals and some other magnets set the film's thinning and inner displacements and each slab's far face, which DFT holds as they are. r²SCAN+rVV10 in our DFT code (PAW, 480 eV, dipole correction) relaxed up to 6 Å on each side of the interface, and the same atoms of each slab alone, for up to three pairs of endings. The values are those of the pair with the highest work of separation less the cost of its two cuts, which is the potential's less what the bare slabs gain in DFT. Band edges are those of the unstrained bulk crystals in HSE06, plus any spin–orbit shift from r²SCAN in VASP, lined up by the atoms' potentials in each slab's middle, and followed to the interface along any field there.", "check_against_measurements": {"summary": "The barriers were compared with published measurements on 249 pairs, whatever face was measured and with a pair's two barriers related by its measured gap, and were 0.45 eV off for electrons and 0.53 for holes (root mean square), with the largest misses on wide gaps. Their differences between two substrates under one metal beat predicting none, though for electrons only narrowly without the gaps of over 5 eV, but those between two metals on one substrate didn't: they were 0.44 eV off against 0.38, though 70% of those measured at 0.2 eV or more had the right sign. The works were compared with those of 62 pairs, mostly from liquid drops on ceramics or glass and then raised by 28% (the median by which the solid metals' calculated surface energies exceed their liquids' measured surface tensions), and were 0.76 J/m² too high on average, most of all on nitrides, SiC and diamond, and their differences were worse than predicting none (1.04 against 0.54 J/m²). The dipole is unchecked. Where two metals' barriers were calculated to differ by 0.65 eV or more, the measured difference was typically a third of that, so a ranking of metals is the calculation's, and may not hold in real contacts. The 25 electron barriers that were calculated at 0.6 eV or less, with 1.5 eV or more for holes, were 0.5 eV too low on average. About a fifth of the library was added after this comparison: most of its magnets, ordered alloys and semimetals, every crystal of over 24 atoms, and those with Pr, Nd or a noble gas. Eleven electron barriers with those metals, seven of them Cr's, were then 0.77 eV off, or 0.43 without Cr on BN, which was 2.2 eV too low. Three more were stopped unfinished.", "properties": {"electron barrier": {"bar": "missed, with an error in a change of substrate of 0.63 eV, against a bar of 0.40 and 1.31 for predicting no change", "least_change_taken_as_resolved": "0.65 eV"}, "hole barrier": {"bar": "missed, with an error in a change of substrate of 0.80 eV, against a bar of 0.40 and 1.71 for predicting no change", "least_change_taken_as_resolved": "0.8 eV"}}, "failed": {"a barrier's change between two metals on one substrate": "an error of 0.44 eV, against a bar of 0.40 and 0.38 for predicting no change", "work of separation": "an error in a change of 1.04 J/m², against a bar of 0.45 and 0.54 for predicting no change"}}, "known_limit": "Against measurements of liquid metals on crystals with a gap, this method's works of separation did worse than predicting no change. They are those of ideal, clean faces, and can be many times the measured ones, above all on diamond, SiC and nitrides. Our DFT code often warns that a k-mesh, which is shifted off Γ, lacks the crystal's symmetry. For 107 bulk crystals with that warning, the HSE06 gaps were within 0.1 eV of VASP's. Its effect on the slabs is untested.", "warnings": ["Nothing tests how far the two crystals would react in time, or whether this interface could be grown. Other faces, endings or oxygen contents can give very different values."], "caution": "Some of these results are doubtful; see the notes after them.", "substrate": {"formula": "BaO2", "space_group": "I4/mmm", "lattice_lengths_A": [3.79, 3.79, 6.813], "face": "(001)", "cells_in_the_ending": 1, "outer_planes_before_relaxing": "O, Ba at 0.7 Å, O at 1.5 Å", "on_the_relaxed_bare_face": "each element's outermost atom lies at a depth of 0.0 Å for O and 0.8 Å for Ba", "hse06_gap_eV": 3.86, "r2scan_rvv10_gap_without_spin_orbit_coupling_eV": 2.68, "spin_orbit_coupling_included": true, "bare_ionisation_energy_eV": 5.54, "bare_electron_affinity_eV": 1.68}, "film": {"formula": "TaO2", "space_group": "P4_2/mnm", "lattice_lengths_A": [4.948, 4.948, 2.853], "face": "(100)", "cells_in_the_ending": 1, "outer_planes_before_relaxing": "O, Ta at 1.1 Å, O at 2.1 Å, O at 2.5 Å", "on_the_relaxed_bare_face": "each element's outermost atom lies at a depth of 0.0 Å for O and 1.4 Å for Ta", "note": "The lattice lengths are the unstrained crystal's, and the bare levels the strained film's.", "bare_work_function_eV": 4.59}, "fit": "6 cells of TaO₂(100) on 6 of BaO₂(001), with [001] along [120], in 86.2 Å² and 198 atoms; the film is strained by +4.3% and −2.5% in the plane and −1.6% along its normal", "values": {"electron_barrier_eV": 2.85, "hole_barrier_eV": 1.0, "work_of_separation_J_per_m2": 0.36, "shortest_distance_across_A": 2.59, "interface_dipole_eV": 0.05}, "standard_errors": {}, "definitions": {"electron_barrier_eV": "The substrate's conduction edge less the Fermi level.", "hole_barrier_eV": "The Fermi level less the substrate's valence edge.", "work_of_separation_J_per_m2": "The energy to part the interface into two relaxed slabs, with the film still strained.", "shortest_distance_across_A": "The shortest distance between an atom of the substrate and one of the film.", "interface_dipole_eV": "How far joining raises the film's levels against the substrate's, from where a common vacuum level puts them."}, "search": ["the learned potential PET-MAD, with D3's dispersion, relaxed 32 placings, and has a work of separation of 0.34 J/m² for this one", "BaO₂ ends, before relaxing and in one cell of its face, in O, Ba at 0.7 Å, O at 1.5 Å", "TaO₂ ends, before relaxing and in one cell of its face, in O, Ta at 1.1 Å, O at 2.1 Å, O at 2.5 Å"], "other_endings": [], "bonding": "shortest distance across 2.59 Å (O–O, the film's atom first); contacts within 1.17 times their covalent radii and 0.7 Å of both atoms' shortest: O–Ba 4.6 per nm² at 2.76–3.11 Å", "structure": {"cell_A": [[3.79, 7.581, 0.0], [-7.581, 7.581, 0.0], [0.0, 0.0, 46.08]], "symbols": "O Ba O O Ba O O Ba O O Ba O O Ba O O Ba O O Ba O O Ba O O Ba O O Ba O O Ba O O Ba O O Ba O O Ba O O Ba O O Ba O O Ba O O Ba O O Ba O O Ba O O Ba O O Ba O O Ba O O Ba O O Ba O O Ba O O Ba O O Ba O O Ba O O Ba O O Ba O O Ba O O Ba O O Ba O O Ba O O Ba O O Ta O O Ta O O Ta O O Ta O O Ta O O Ta O O Ta O O Ta O O Ta O O Ta O O Ta O O Ta O O Ta O O Ta O O Ta O O Ta O O Ta O O Ta O O Ta O O Ta O O Ta O O Ta O O Ta O O Ta O O Ta O O Ta O O Ta O O Ta O O Ta O O Ta O", "substrate_atoms": 108, "positions_from_the_learned_potential_A": [[-0.0, 7.57, 6.62], [-1.9, 5.67, 7.37], [-0.01, 11.36, 8.11], [-1.9, 5.69, 10.01], [-0.0, 11.36, 10.75], [-1.9, 5.69, 11.49], [-0.0, 7.58, 13.41], [-1.9, 5.69, 14.15], [-3.79, 3.79, 14.9], [-1.9, 5.69, 16.81], [-3.79, 3.79, 17.56], [-1.9, 5.69, 18.3], [-0.0, 7.58, 20.22], [-1.89, 5.68, 20.97], [-3.79, 3.79, 21.7], [-1.87, 5.66, 23.55], [-3.78, 3.78, 24.46], [-1.85, 5.7, 25.03], [-0.0, 11.36, 6.62], [-1.9, 9.46, 7.37], [-3.8, 7.57, 8.11], [-1.9, 9.48, 10.01], [-3.79, 7.57, 10.75], [-1.9, 9.48, 11.49], [-0.0, 11.37, 13.41], [-1.9, 9.48, 14.15], [-3.79, 7.58, 14.9], [-1.9, 9.48, 16.81], [-3.79, 7.58, 17.56], [-1.9, 9.48, 18.3], [-0.0, 11.37, 20.22], [-1.9, 9.48, 20.98], [-3.79, 7.57, 21.7], [-1.94, 9.52, 23.56], [-3.77, 7.56, 24.33], [-1.96, 9.51, 25.05], [-3.79, 7.57, 6.62], [-1.9, 13.25, 7.37], [-3.8, 11.36, 8.11], [-1.9, 13.27, 10.01], [-3.79, 11.36, 10.75], [-5.69, 5.69, 11.49], [-3.79, 7.58, 13.41], [-1.9, 13.27, 14.15], [-3.79, 11.37, 14.9], [-1.9, 13.27, 16.81], [-3.79, 11.37, 17.56], [-5.69, 5.69, 18.3], [-3.79, 7.58, 20.22], [-1.9, 13.26, 21.0], [-3.8, 11.38, 21.7], [-5.67, 5.67, 23.66], [-3.83, 11.38, 24.38], [-5.66, 5.68, 25.15], [-3.79, 11.36, 6.62], [-5.69, 9.46, 7.37], [3.78, 7.57, 8.11], [-5.69, 9.48, 10.01], [3.79, 7.57, 10.75], [-5.69, 9.48, 11.49], [-3.79, 11.37, 13.41], [-5.69, 9.48, 14.15], [-7.58, 7.58, 14.9], [-5.69, 9.48, 16.81], [0.0, 0.0, 17.56], [-5.69, 9.48, 18.3], [-3.79, 11.37, 20.22], [-5.69, 9.46, 20.97], [-7.58, 7.58, 21.7], [-5.66, 9.46, 23.55], [-3.79, 15.14, 24.48], [-5.67, 9.43, 25.03], [-3.79, 15.15, 6.62], [1.89, 5.67, 7.37], [-0.01, 3.78, 8.11], [1.89, 5.69, 10.01], [-0.0, 3.78, 10.75], [1.9, 5.69, 11.49], [3.79, 7.58, 13.41], [1.9, 5.69, 14.15], [0.0, 3.79, 14.9], [1.9, 5.69, 16.81], [0.0, 3.79, 17.56], [1.9, 5.69, 18.3], [3.79, 7.58, 20.22], [1.9, 5.69, 20.99], [0.01, 3.79, 21.7], [1.86, 5.73, 23.59], [0.01, 3.79, 24.32], [1.82, 5.72, 25.08], [-0.0, 3.78, 6.62], [1.89, 9.46, 7.37], [-0.01, 7.57, 8.11], [1.89, 9.48, 10.01], [-0.0, 7.57, 10.75], [-1.9, 1.9, 11.49], [-0.0, 3.79, 13.41], [-1.9, 1.9, 14.15], [0.0, 7.58, 14.9], [1.9, 9.48, 16.81], [0.0, 7.58, 17.56], [-1.9, 1.9, 18.3], [-0.0, 3.79, 20.22], [1.9, 9.47, 20.99], [-0.01, 7.59, 21.7], [-1.87, 1.89, 23.62], [-0.02, 7.63, 24.39], [-1.85, 1.9, 25.11], [0.1, 8.72, 39.46], [-0.83, 7.6, 38.18], [3.13, 6.91, 37.38], [0.4, 6.82, 36.94], [2.0, 7.59, 35.81], [2.38, 5.8, 34.81], [0.75, 8.35, 34.49], [-0.83, 7.58, 33.39], [3.26, 6.82, 32.33], [0.36, 6.81, 31.99], [1.96, 7.43, 31.0], [2.4, 5.79, 29.81], [0.93, 8.23, 29.45], [-0.8, 7.64, 28.61], [-3.78, 14.18, 27.41], [-3.06, 13.78, 39.46], [-3.99, 12.65, 38.18], [-3.82, 4.38, 37.38], [-2.76, 11.88, 36.94], [-4.95, 5.06, 35.81], [-0.78, 10.85, 34.81], [-2.4, 13.4, 34.49], [-3.99, 12.63, 33.39], [-3.69, 4.28, 32.31], [-2.76, 11.88, 32.0], [-4.92, 5.04, 30.97], [-0.77, 10.85, 29.83], [-2.29, 13.37, 29.44], [-3.95, 12.57, 28.57], [-3.06, 3.91, 27.27], [-2.43, 3.67, 39.46], [0.44, 10.13, 38.18], [0.6, 1.86, 37.38], [1.66, 9.35, 36.94], [-0.53, 2.54, 35.81], [-0.15, 0.74, 34.81], [-1.77, 3.29, 34.49], [0.43, 10.11, 33.39], [0.73, 1.77, 32.32], [1.74, 9.31, 31.92], [-0.45, 2.64, 30.99], [-0.26, 0.79, 30.01], [-1.62, 3.22, 29.43], [0.47, 10.05, 28.62], [-6.48, 9.1, 27.55], [-5.59, 8.72, 39.46], [-6.51, 7.6, 38.18], [-2.56, 6.91, 37.38], [-5.29, 6.82, 36.94], [-3.69, 7.59, 35.81], [-3.31, 5.8, 34.81], [-4.93, 8.35, 34.49], [-6.52, 7.58, 33.39], [-2.44, 6.83, 32.3], [-5.3, 6.83, 31.98], [-3.67, 7.57, 30.95], [-3.33, 5.78, 29.85], [-4.86, 8.29, 29.39], [-6.66, 7.62, 28.73], [-2.0, 6.59, 27.51], [-1.16, 6.2, 39.46], [-2.09, 5.07, 38.18], [1.86, 4.38, 37.38], [-0.87, 4.3, 36.94], [0.73, 5.06, 35.81], [1.12, 3.27, 34.81], [-0.51, 5.82, 34.49], [-2.09, 5.05, 33.39], [1.99, 4.31, 32.31], [-0.87, 4.33, 31.99], [0.77, 5.03, 30.91], [1.13, 3.26, 29.82], [-0.4, 5.72, 29.34], [-2.17, 5.0, 28.58], [-4.62, 11.38, 27.15], [-4.32, 11.25, 39.46], [-5.25, 10.13, 38.18], [-1.3, 9.44, 37.38], [-4.02, 9.35, 36.94], [-2.43, 10.12, 35.81], [-2.04, 8.32, 34.81], [-3.67, 10.87, 34.49], [-5.25, 10.11, 33.39], [-1.14, 9.34, 32.3], [-4.02, 9.36, 31.98], [-2.38, 10.1, 30.97], [-2.08, 8.35, 29.85], [-3.47, 10.77, 29.4], [-5.18, 10.17, 28.54], [-0.3, 8.85, 27.23]], "relaxed_positions_A": [[-0.0, 7.57, 6.62], [-1.9, 5.67, 7.37], [-0.01, 11.36, 8.11], [-1.9, 5.69, 10.01], [-0.0, 11.36, 10.75], [-1.9, 5.69, 11.49], [0.0, 7.58, 13.41], [-1.9, 5.69, 14.15], [-3.79, 3.79, 14.9], [-1.9, 5.69, 16.81], [-3.79, 3.79, 17.56], [-1.9, 5.69, 18.3], [0.0, 7.58, 20.22], [-1.89, 5.67, 20.97], [-3.79, 3.79, 21.71], [-1.84, 5.59, 23.64], [-3.78, 3.76, 24.44], [-1.82, 5.69, 25.12], [-0.0, 11.36, 6.62], [-1.9, 9.46, 7.37], [-3.8, 7.57, 8.11], [-1.9, 9.48, 10.01], [-3.79, 7.57, 10.75], [-1.9, 9.48, 11.49], [0.0, 11.37, 13.41], [-1.9, 9.48, 14.15], [-3.79, 7.58, 14.9], [-1.9, 9.48, 16.81], [-3.79, 7.58, 17.56], [-1.9, 9.48, 18.3], [0.0, 11.37, 20.22], [-1.89, 9.48, 20.96], [-3.78, 7.55, 21.7], [-1.94, 9.49, 23.6], [-3.75, 7.54, 24.33], [-1.95, 9.48, 25.08], [-3.79, 7.57, 6.62], [-1.9, 13.25, 7.37], [-3.8, 11.36, 8.11], [-1.9, 13.27, 10.01], [-3.79, 11.36, 10.75], [-5.69, 5.69, 11.49], [-3.79, 7.58, 13.41], [-1.9, 13.27, 14.15], [-3.79, 11.37, 14.9], [-1.9, 13.27, 16.81], [-3.79, 11.37, 17.56], [-5.69, 5.69, 18.3], [-3.79, 7.58, 20.22], [-1.89, 13.26, 20.98], [-3.8, 11.39, 21.7], [-5.66, 5.66, 23.71], [-3.8, 11.37, 24.32], [-5.67, 5.68, 25.2], [-3.79, 11.36, 6.62], [-5.69, 9.46, 7.37], [3.78, 7.57, 8.11], [-5.69, 9.48, 10.01], [3.79, 7.57, 10.75], [-5.69, 9.48, 11.49], [-3.79, 11.37, 13.41], [-5.69, 9.48, 14.15], [-7.58, 7.58, 14.9], [-5.69, 9.48, 16.81], [0.0, 0.0, 17.56], [-5.69, 9.48, 18.3], [-3.79, 11.37, 20.22], [-5.68, 9.46, 20.96], [-7.57, 7.57, 21.7], [-5.62, 9.42, 23.61], [-3.79, 15.12, 24.42], [-5.67, 9.39, 25.09], [-3.79, 15.15, 6.62], [1.89, 5.67, 7.37], [-0.01, 3.78, 8.11], [1.89, 5.69, 10.01], [-0.0, 3.78, 10.75], [1.9, 5.69, 11.49], [3.79, 7.58, 13.41], [1.9, 5.69, 14.15], [0.0, 3.79, 14.9], [1.9, 5.69, 16.81], [0.0, 3.79, 17.56], [1.9, 5.69, 18.3], [3.79, 7.58, 20.22], [1.9, 5.69, 20.96], [0.02, 3.78, 21.7], [1.84, 5.72, 23.62], [0.05, 3.75, 24.3], [1.85, 5.7, 25.11], [-0.0, 3.78, 6.62], [1.89, 9.46, 7.37], [-0.01, 7.57, 8.11], [1.89, 9.48, 10.01], [-0.0, 7.57, 10.75], [-1.9, 1.9, 11.49], [0.0, 3.79, 13.41], [-1.9, 1.9, 14.15], [0.0, 7.58, 14.9], [1.9, 9.48, 16.81], [0.0, 7.58, 17.56], [-1.9, 1.9, 18.3], [0.0, 3.79, 20.22], [1.9, 9.47, 20.97], [-0.01, 7.59, 21.7], [-1.85, 1.89, 23.63], [0.0, 7.63, 24.34], [-1.84, 1.89, 25.12], [0.04, 8.79, 39.36], [-0.88, 7.66, 38.07], [3.07, 6.97, 37.28], [0.34, 6.89, 36.84], [1.94, 7.65, 35.71], [2.33, 5.86, 34.71], [0.7, 8.41, 34.39], [-0.89, 7.64, 33.29], [3.22, 6.87, 32.24], [0.3, 6.86, 31.88], [1.9, 7.48, 30.92], [2.39, 5.84, 29.72], [0.92, 8.32, 29.4], [-0.77, 7.73, 28.45], [-3.92, 14.28, 27.41], [-3.11, 13.84, 39.36], [-4.04, 12.72, 38.07], [-3.88, 4.45, 37.28], [-2.82, 11.94, 36.84], [-5.01, 5.13, 35.71], [-0.83, 10.91, 34.71], [-2.46, 13.46, 34.39], [-4.04, 12.7, 33.29], [-3.74, 4.36, 32.22], [-2.72, 11.9, 31.82], [-4.93, 5.26, 30.88], [-0.94, 10.97, 29.86], [-2.33, 13.45, 29.31], [-3.99, 12.59, 28.46], [-3.28, 3.99, 27.26], [-2.48, 3.73, 39.36], [0.38, 10.19, 38.07], [0.55, 1.92, 37.28], [1.61, 9.42, 36.84], [-0.58, 2.6, 35.71], [-0.2, 0.81, 34.71], [-1.83, 3.36, 34.39], [0.38, 10.17, 33.29], [0.69, 1.84, 32.23], [1.71, 9.37, 31.83], [-0.49, 2.73, 30.88], [-0.27, 0.83, 29.96], [-1.67, 3.26, 29.29], [0.3, 10.15, 28.67], [-6.65, 9.26, 27.52], [-5.64, 8.79, 39.36], [-6.57, 7.66, 38.07], [-2.61, 6.97, 37.28], [-5.34, 6.89, 36.84], [-3.74, 7.65, 35.71], [-3.36, 5.86, 34.71], [-4.99, 8.41, 34.39], [-6.57, 7.64, 33.29], [-2.46, 6.87, 32.24], [-5.35, 6.91, 31.89], [-3.7, 7.6, 30.8], [-3.31, 5.77, 29.74], [-4.9, 8.34, 29.2], [-6.73, 7.75, 28.6], [-2.14, 6.73, 27.47], [-1.22, 6.26, 39.36], [-2.14, 5.14, 38.07], [1.81, 4.45, 37.28], [-0.92, 4.36, 36.84], [0.68, 5.13, 35.71], [1.06, 3.33, 34.71], [-0.56, 5.88, 34.39], [-2.15, 5.12, 33.29], [1.98, 4.35, 32.21], [-0.93, 4.4, 31.87], [0.72, 5.08, 30.77], [1.12, 3.29, 29.73], [-0.4, 5.76, 29.11], [-2.21, 5.08, 28.37], [-4.47, 11.4, 27.0], [-4.38, 11.31, 39.36], [-5.3, 10.19, 38.07], [-1.35, 9.5, 37.28], [-4.08, 9.42, 36.84], [-2.48, 10.18, 35.71], [-2.1, 8.39, 34.71], [-3.72, 10.94, 34.39], [-5.31, 10.17, 33.29], [-1.18, 9.4, 32.21], [-4.1, 9.37, 31.9], [-2.54, 10.01, 30.9], [-2.05, 8.38, 29.75], [-3.5, 10.81, 29.36], [-5.18, 10.26, 28.37], [-0.25, 8.97, 27.14]], "largest_force_eV_per_A": 0.064}, "notes_on_the_results": {"warnings": ["The joined cell has rearranged, moving an atom of O in TaO₂ by 1.3 Å, and another search could end elsewhere.", "Alone, the slab of TaO₂ has rearranged, moving an atom of O by 1.3 Å, much as in the joined cell. Its bare levels are that slab's, and the work is measured against it."]}, "run_times": ["structure search with the learned potential PET-MAD and D3 (198 atoms): 481 s on 16 vCPUs (AMD EPYC).", "r²SCAN+rVV10 potentials and edges of a bulk crystal in our DFT code (3 atoms): 4 s on 16 vCPUs (Intel Xeon).", "HSE06 band edges of a bulk crystal in our DFT code (3 atoms): 8 s on 16 vCPUs (AMD EPYC).", "r²SCAN+rVV10 relaxation of a slab in our DFT code, 3 runs (90 to 198 atoms): 43 to 1,062 s each on 16 vCPUs (AMD EPYC, Intel Xeon).", "r²SCAN+rVV10 single point of a slab in our DFT code (198 atoms): 217 s on 60 vCPUs (AMD EPYC).", "r²SCAN+rVV10 single point of a slab in our DFT code, 2 runs (90 to 108 atoms): 80 to 107 s each on 16 vCPUs (AMD EPYC)."]}